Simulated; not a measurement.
{"film": "amorphous InGaZnO₄ of low density (5.24 g/cm³)", "defect": "a doubly ionised oxygen vacancy", "series": "Oxygen vacancies in whole cells of amorphous In–Ga–Zn oxides, from film to film", "method": "Plane-wave PAW DFT in our DFT code, at the one k-point (¼, ¼, ¼) and at the film's own fixed lattice. r²SCAN found the structures, with the middle of a smooth cutoff at 330 eV in the searches and then at 540 eV. HSE06, DD-PBE0 and HISS are single points at those structures, at 510 eV. DD-PBE0 has 1/ε∞ = 0.307 of exact exchange, by the film's calculated ε∞, and HISS is a double range-separated hybrid. An even number of electrons was relaxed without spin, and then tested for a lower magnetic state in r²SCAN, but not in the hybrids. \"HSE06, relaxed\" has each structure converged again in HSE06. The search alone was at the k-point (½, ½, ½). A site is named by the metals about its O in the perfect film. A vacancy's site is the O's place that is left over when all O are matched to those by the least movement. The vacancy was relaxed at every O, and again with each near O halfway into it. Further starts came from a learned potential, which relaxed nine hard shakes at every O, and annealed the 16 lowest sites for 16 ps at up to 900 K. The neutral vacancy was relaxed at every O and about the lowest ionised forms, with metals drawn together, but had no anneal of its own, which may raise the level. A neutral form counts only if it keeps its electrons, though one that gives them to the conduction band may lie lower. A minimum or a hop wasn't kept if its atoms that move over 0.5 Å (16 or more, for a neutral form) form a chain across the cell, and so join their own images. A glass can relax for good when it's disturbed. So at low or limiting minima the defect was undone and the film relaxed, and any gain of over 0.05 eV was added back there, and at each minimum that is nearer to that film than to the first. That test can miss a gain, so a low site may still owe some of its depth to one. It can also find a gain that a form hadn't taken, which puts that form too high. A vacancy's O was put back in its own place and in other holes, 24 of them for the lowest sites. Hops between those minima were then tried in rounds, the likeliest to carry the flow first, by nudged elastic bands, and each saddle was converged and relaxed down both sides. It gets the lesser of their gains, and lies no lower than either. A converged elastic band also joins its own ends, at its top, and a low one that failed to was run longer, with twice the images. A band can step over a narrow saddle or a gain, or pass through a minimum or a hop that spans the cell, and so may join its ends too low. A minimum's chain across the cell was counted from the first film. But once the search had ended, up to two refused minima of charge +2 were tested further, if they lay over 0.05 eV under the lowest and had no chain as counted from a film that had relaxed for good. Each was kept if it stayed that low after more tests for a gain, and also after allowing for its change against plain vacancies in a cell four times as large. A gain that those tests found was also added back at any kept minimum that is nearer to its film than to every earlier one. The long-range barrier is the top of the lowest way that was found from a site to its own periodic image, over the cell's lowest site, without the zero-point energy. The diffusivity D is that of one defect in equilibrium on the whole periodic network, as the mean of three axes. The search aims at the lowest way in any direction, so D is often that of one channel, which repeats from cell to cell. Rates are from harmonic transition-state theory with quantum modes and no thermal expansion, times Skodje and Truhlar's tunnelling factor for a parabolic barrier. A prefactor is one saddle's rate divided by exp(−barrier/kT), so it includes the zero-point energy, which the barrier leaves out. Every method's rate has r²SCAN's prefactor, in which any other mode within 15 cm⁻¹ of zero counts as 15. The modes are the whole cell's, at the search's settings. A site's share of the time includes its vibrations' free energy, and a rate from the lowest site counts only for that site's share. Only the sites and saddles that matter most were converged at 540 eV, and have their own hybrids and modes. The rest keep the search's energies, moved as those moved on average, though a hybrid can reorder them by a few tenths of an eV. A linear fit of ours, of the hybrids' energies to interatomic distances, then picked any further minima of charge +2 that a hybrid might put under the lowest, and up to three of those were converged too. One was passed over if it lay in another relaxed film, or if its own or a neighbour's undoing showed a gain in r²SCAN, or by that fit one of over half its depth in a hybrid. No value is the fit's. It also picked saddles to converge, where their assumed heights made a hybrid's way across seem too low or too high. A step's free energy is never taken as lower than that of either end. Where unconverged minima more than halved D in that way, the weightiest were converged too. A missed hop would make D too low, and a missed deeper site too high. A real film also has rarer and deeper sites than one cell, and other defects that trap, so fewer defects should move more slowly there. A formation energy has the Fermi level at the same method's conduction edge, with the atoms at rest, counts O from ½O₂ and H from ½H₂, and has Kumagai and Oba's correction for a charge's images, as the mean over the cell's converged structures at that charge. The level is the Fermi level at which the lowest forms that were found at the two charges tie, wherever they lie in the cell. It's counted from that edge, so one in the gap is negative. D is the vacancy's, as the net flow of O that it carries, and not a tracer's. D at the edge is for the Fermi level at the conduction edge, if the ionised vacancy freely becomes the cell's lowest neutral one, which is assumed not to move. That one's hops would raise it, and a lower neutral form would lower it. It leaves out the charge +1, and the change in vibrations between those two. In, Ga and Zn count as bonded to O within 2.65, 2.35 and 2.5 Å, and to H within 2.45, 2.2 and 2.25. A bond to O is broken or made if it passes that by 0.15 Å on both sides.", "film's_making": "The film is modelled by 8 cubic, periodic and stoichiometric cells of 168 atoms, with no surface and no hydrogen of their own. A learned potential cooled each from a melt, at 10 K/ps from 1,900 to 700 K, in a swollen box that it then released, which left it less dense, with wider voids. r²SCAN relaxed the cells to zero pressure, though a cube keeps a shear stress of about 1 GPa, and aged them: it put a vacancy (neutral, and +2) or a proton at each O, or a hydride beside each metal atom, relaxed, undid that and relaxed again, and kept any form that was over 0.04 eV lower with no O–O or metal–metal bond. A wider search can still find lower ones. A sputtered or ALD film isn't made so, and its structure may differ.", "known_errors": "An ionised vacancy's change fills much of so small a cell, so one cell's figures are rough. In six cells of different compositions, r²SCAN's search went on with more starts at every O, about 65% more hops and a longer anneal at 1,000 K. That found a lower way across in three, by 0.10 to 0.32 eV, and moved the barrier by 0.13 eV (root mean square; 9%) and D at 300 °C by 0.9 of a decade. In 12 cells the lowest site and the two weightiest saddles were converged again in a cell eight times as large, in r²SCAN at the lower cutoff and with no new search. The heights of 19 saddles moved by 0.27 eV (root mean square; 19% of the mean barrier), and by up to 0.8, while 5 didn't converge. None of those cells was of lowered density. A minimum that is nearer to several relaxed films than to the first takes the greatest of their gains, which may be too much. At the search's own sites every method takes r²SCAN's gain, which the lowest has in about a third of the cells. Some of a site's depth in a hybrid may be a gain of the film's that r²SCAN lacks. The remaining tests were of single hops in such films. At the full cutoff and with opposite finite differences, 12 hops' r²SCAN prefactors moved by 0.08 of a decade (root mean square; 20%), but the harmonic approximation itself wasn't tested. At the same structures, 31 r²SCAN barriers differed in VASP by 0.05 eV (root mean square; 6%). Against the RPA at the same structures, 36 barriers of defects with H were on average 12% lower in r²SCAN, and 7 to 8% in HSE06 and DD-PBE0, while HISS's scattered by 12%. For 24 of bare vacancies, the root mean square difference was 5% in HSE06 and DD-PBE0, 10% in r²SCAN and 14% in HISS.", "lab_check": "We found no measured barrier or rate that is known to be this defect's, so these values are unchecked. Models of films' anneals and transistors' drift that were built on like calculations have missed their tests against measurements.", "cell": {"name": "cell 4", "atoms": "In24 Ga24 Zn24 O96", "side_Å": 13.5, "film's_density_g/cm³": 5.24, "defects_per_cm³": "4e+20"}, "search": "670 relaxations and 630 tried hops gave 612 minima and 354 saddles that were kept. Of those, 7 sites and 7 tops were converged at 540 eV and kept, which in r²SCAN at 300 °C have 95% of the defect's time and 99% of the resistance. The main ones are given.", "lowest_sites": [{"site": "O 146 (In2GaZn)", "film's_change": {"furthest_move": "In by 1.67 Å", "move_over_0.5_Å": "3 In, 4 O, 1 Ga and 1 Zn", "bonds_broken": "5 In–O, 1 Ga–O and 1 Zn–O", "bonds_made": "4 In–O, 2 Ga–O and 1 Zn–O"}, "over_the_lowest_eV": {"r²SCAN": 0.0, "HSE06": 0.0, "DD-PBE0": 0.0, "HISS": 0.0, "HSE06, relaxed": 0.0}, "share_of_the_defect's_time_in_r²SCAN": {"100 °C": "0%", "400 °C": "0%"}}, {"site": "O 161 (InGa2)", "film's_change": {"furthest_move": "Zn by 1.62 Å", "move_over_0.5_Å": "7 Zn, 18 O, 4 In and 3 Ga", "bonds_broken": "2 In–O, 2 Ga–O and 8 Zn–O", "bonds_made": "4 In–O, 3 Ga–O and 8 Zn–O"}, "over_the_lowest_eV": {"r²SCAN": 0.07, "HSE06": 0.36, "DD-PBE0": 0.43, "HISS": 0.54, "HSE06, relaxed": 0.29}, "share_of_the_defect's_time_in_r²SCAN": {"100 °C": "1%", "400 °C": "0%"}}, {"site": "O 114 (In2Zn2)", "film's_change": {"furthest_move": "O by 1.49 Å", "move_over_0.5_Å": "8 O, 3 Ga and 2 Zn", "bonds_broken": "1 In–O, 2 Ga–O and 2 Zn–O", "bonds_made": "1 In–O and 3 Zn–O"}, "over_the_lowest_eV": {"r²SCAN": 0.09, "HSE06": 0.13, "DD-PBE0": 0.22, "HISS": 0.33, "HSE06, relaxed": 0.11}, "share_of_the_defect's_time_in_r²SCAN": {"100 °C": "60%", "400 °C": "61%"}}], "lowest_way_across_in_r²SCAN": {"steps": 14, "sites": "O 114 (In2Zn2), O 72 (InGaZn), O 114 (In2Zn2), O 136 (InGaZn2), O 114 (In2Zn2), O 82 (In2Ga), O 146 (In2GaZn), O 143 (InZn2), O 114 (In2Zn2)"}, "limiting_steps": [{"step": "O moves into the vacancy", "top": "a saddle", "sites": ["InZn2", "In2Zn2"], "O_moves_Å": 2.14, "film's_change": {"furthest_move": "O by 2.14 Å", "move_over_0.5_Å": "4 O and 2 Zn", "bonds_broken": "3 In–O and 3 Zn–O", "bonds_made": "3 In–O and 2 Zn–O"}, "moving_O's_metals": "Zn at 1.92 Å (4 O), Zn at 2.00 Å (5 O), In at 2.04 Å (5 O)", "atoms_within_3.5_Å_of_the_moving_O_xyz": "O 0.00 0.00 0.00; Zn 0.49 -1.58 0.96; Zn -1.06 0.68 1.55; In -0.08 1.60 -1.27; O -2.35 1.29 -0.12; O 1.88 2.09 -0.32; O 0.09 -0.82 2.80; O -0.54 -2.87 0.08; In -2.67 -0.42 -1.21; In 3.06 0.33 0.51; O 2.43 -1.48 1.45; O -0.39 2.58 1.92; O -0.35 0.90 -3.24", "imaginary_wavenumber_cm⁻¹": 98, "over_the_lowest_site_eV": {"r²SCAN": 1.61, "HSE06": 1.86, "DD-PBE0": 2.0, "HISS": 2.22, "HSE06, relaxed": 1.79}, "prefactor_from_r²SCAN's_lowest_site_THz": {"100 °C": 11000.0, "200 °C": 7800.0, "300 °C": 6400.0, "400 °C": 5700.0}, "share_of_the_network's_resistance_in_r²SCAN": {"100 °C": "100%", "400 °C": "93%"}, "sets_the_barrier_in": ["r²SCAN"]}, {"step": "O moves into the vacancy", "top": "a saddle", "sites": ["InZn2", "In2Zn2"], "O_moves_Å": 2.18, "film's_change": {"furthest_move": "O by 2.18 Å", "move_over_0.5_Å": "8 O and 3 Zn", "bonds_broken": "3 In–O and 4 Zn–O", "bonds_made": "2 In–O, 1 Ga–O and 3 Zn–O"}, "moving_O's_metals": "Zn at 1.87 Å (3 O), Zn at 1.97 Å (4 O), In at 2.11 Å (4 O)", "atoms_within_3.5_Å_of_the_moving_O_xyz": "O 0.00 0.00 0.00; Zn 0.03 -1.68 0.81; Zn -1.37 0.79 1.17; In 0.12 1.42 -1.56; O 1.91 1.97 -0.42; O -2.73 0.97 -0.24; O -0.82 -2.97 -0.23; O -0.58 2.45 1.84; In 3.12 0.26 0.50; O 0.67 -1.94 2.58; In -2.99 -0.69 -1.41; O 2.33 1.05 2.23; O -0.43 0.61 -3.38", "imaginary_wavenumber_cm⁻¹": 45, "over_the_lowest_site_eV": {"r²SCAN": 1.86, "HSE06": 1.94, "DD-PBE0": 2.03, "HISS": 2.18, "HSE06, relaxed": 1.94}, "prefactor_from_r²SCAN's_lowest_site_THz": {"100 °C": 12000.0, "200 °C": 11000.0, "300 °C": 10000.0, "400 °C": 9700.0}, "share_of_the_network's_resistance_in_r²SCAN": {"100 °C": "0%", "400 °C": "2%"}, "sets_the_barrier_in": ["HISS"]}, {"step": "the film rearranges about the defect", "top": "a saddle", "sites": ["In2Zn"], "O_moves_Å": 0.65, "film's_change": {"furthest_move": "In by 1.20 Å", "move_over_0.5_Å": "2 In, 3 O and 1 Zn", "bonds_broken": "3 In–O and 1 Zn–O", "bonds_made": "2 In–O and 1 Zn–O"}, "moving_O's_metals": "Zn at 1.96 Å (4 O), In at 2.11 Å (5 O), In at 2.20 Å (5 O)", "atoms_within_3.5_Å_of_the_moving_O_xyz": "O 0.00 0.00 0.00; Zn -1.69 0.86 0.49; In 0.35 -0.28 2.06; In 1.61 -0.30 -1.48; O -2.52 0.42 -1.17; In -2.02 -1.51 -1.43; O -1.95 -0.45 2.14; O 0.29 0.29 -3.06; O 2.73 -1.60 -0.34; O 1.70 1.27 2.40; O 0.91 -2.19 2.17; O 2.79 1.34 -0.91; O -1.80 -2.79 0.13", "imaginary_wavenumber_cm⁻¹": 80, "over_the_lowest_site_eV": {"r²SCAN": 1.78, "HSE06": 1.77, "DD-PBE0": 1.9, "HISS": 2.09, "HSE06, relaxed": 1.76}, "prefactor_from_r²SCAN's_lowest_site_THz": {"100 °C": 4100.0, "200 °C": 3300.0, "300 °C": 3000.0, "400 °C": 2800.0}, "share_of_the_network's_resistance_in_r²SCAN": {"100 °C": "0%", "400 °C": "1%"}, "sets_the_barrier_in": ["HSE06", "HSE06, relaxed"]}, {"step": "O moves into the vacancy", "top": "a saddle", "sites": ["In4", "In2Zn"], "O_moves_Å": 1.51, "film's_change": {"furthest_move": "O by 1.51 Å", "move_over_0.5_Å": "3 O, 3 In and 1 Zn", "bonds_broken": "2 In–O", "bonds_made": "2 In–O and 1 Zn–O"}, "moving_O's_metals": "Zn at 1.88 Å (4 O), In at 2.05 Å (4 O)", "atoms_within_3.5_Å_of_the_moving_O_xyz": "O 0.00 0.00 0.00; Zn -1.85 -0.31 0.03; In 0.77 -0.99 1.62; O 1.88 0.68 2.06; In 1.55 -1.17 -2.13; O 2.64 0.48 -1.50; In -0.11 2.97 0.82; O -2.42 -0.71 -1.77; Ga 1.73 2.01 -1.76; O 0.03 2.20 -2.51; O -2.77 -1.28 1.54; O 2.34 -2.44 -0.77", "imaginary_wavenumber_cm⁻¹": 121, "over_the_lowest_site_eV": {"r²SCAN": 1.79, "HSE06": 1.77, "DD-PBE0": 1.96, "HISS": 2.27, "HSE06, relaxed": 1.74}, "prefactor_from_r²SCAN's_lowest_site_THz": {"100 °C": 3400.0, "200 °C": 2500.0, "300 °C": 2100.0, "400 °C": 1900.0}, "share_of_the_network's_resistance_in_r²SCAN": {"100 °C": "0%", "400 °C": "0%"}, "sets_the_barrier_in": ["DD-PBE0"]}], "long-range_barrier_eV": {"r²SCAN": 1.61, "HSE06": 1.77, "DD-PBE0": 1.96, "HISS": 2.18, "HSE06, relaxed": 1.76}, "its_range_across_methods": {"eV": 0.57, "percent_of_their_mean": 31}, "that_barrier_plus_the_lowest_site's_formation_energy_eV": {"r²SCAN": 3.65, "HSE06": 4.05, "DD-PBE0": 5.26, "HISS": 5.19, "HSE06, relaxed": 4.11}, "plainly_relaxed_vacancies_over_the_lowest_site_in_r²SCAN_eV": {"least": 0.25, "median": 1.95}, "level_(+2/0)_between_the_lowest_forms,_from_the_conduction_edge_eV": {"r²SCAN": 0.37, "HSE06": 0.16, "DD-PBE0": -0.31, "HISS": -0.05, "HSE06, relaxed": 0.12}, "diffusivity": {"100 °C": {"log10_of_D_in_cm²/s": {"r²SCAN": -23.5, "HSE06": -25.8, "DD-PBE0": -26.7, "HISS": -28.3, "HSE06, relaxed": -25.5}, "range_in_decades": 4.8, "log10_of_D_at_the_edge": {"r²SCAN": -23.5, "HSE06": -25.8, "DD-PBE0": -33.1, "HISS": -28.9, "HSE06, relaxed": -25.5}}, "200 °C": {"log10_of_D_in_cm²/s": {"HSE06": -20.9, "DD-PBE0": -21.6, "HISS": -22.8, "HSE06, relaxed": -20.7}, "range_in_decades": 3.5, "log10_of_D_at_the_edge": {"HSE06": -20.9, "DD-PBE0": -25.8, "HISS": -22.9, "HSE06, relaxed": -20.7}}, "300 °C": {"log10_of_D_in_cm²/s": {"r²SCAN": -16.4, "HSE06": -17.8, "DD-PBE0": -18.3, "HSE06, relaxed": -17.6}, "range_in_decades": 2.8, "log10_of_D_at_the_edge": {"r²SCAN": -16.4, "HSE06": -17.8, "HSE06, relaxed": -17.6}}, "400 °C": {"log10_of_D_in_cm²/s": {"r²SCAN": -14.5, "HSE06": -15.5, "DD-PBE0": -15.9, "HISS": -16.7, "HSE06, relaxed": -15.3}, "range_in_decades": 2.3, "log10_of_D_at_the_edge": {"r²SCAN": -14.5, "HSE06": -15.5, "DD-PBE0": -17.6, "HISS": -16.7, "HSE06, relaxed": -15.3}}}, "Arrhenius_fit_of_D": {"activation_energy_eV": {"r²SCAN": 1.5, "HSE06": 1.7, "DD-PBE0": 1.78, "HISS": 1.92, "HSE06, relaxed": 1.68}, "log10_of_D0_in_cm²/s": {"r²SCAN": -3.2, "HSE06": -2.8, "DD-PBE0": -2.6, "HISS": -2.4, "HSE06, relaxed": -2.8}}, "notes": ["The defect was undone at 46 minima of charge +2, and gains of up to 0.14 eV were added back at 13 of all 612.", "At 1 of these sites and saddles the modes failed, or didn't suit a minimum or a saddle, so the others' stand in."], "run_times": ["rough r²SCAN relaxations of a search, in our DFT code, 116 runs (168 atoms): 8 to 42 s each on one H200.", "rough r²SCAN searches for saddles, from guesses or nudged elastic bands, with their descents, in our DFT code, 25 runs (167 atoms): 30 to 138 s each on one H100.", "rough r²SCAN searches for saddles, from guesses or nudged elastic bands, with their descents, in our DFT code, 185 runs (167 atoms): 20 to 162 s each on one H200.", "rough r²SCAN relaxations of a search, in our DFT code, 27 runs (168 atoms): 9 to 93 s each on one H100.", "rough r²SCAN nudged elastic bands with twice the images, and their saddles and descents, in our DFT code (167 atoms): 95 s on one H200.", "r²SCAN relaxation and single point, in our DFT code, 7 runs (167 atoms): 13 to 18 s each on one H200.", "single points in HSE06, DD-PBE0, HISS, with the search for lower states, in our DFT code, 14 runs (167 atoms): 38 to 84 s each on one H200.", "HSE06 relaxation and single point, in our DFT code, 7 runs (167 atoms): 21 to 45 s each on one H200.", "the whole cell's rough r²SCAN force constants, by finite differences, in our DFT code, 13 runs (167 atoms): 115 to 146 s each on one H200.", "r²SCAN saddle search and single point, in our DFT code, 7 runs (167 atoms): 14 to 19 s each on one H200.", "HSE06 saddle search and single point, in our DFT code, 7 runs (167 atoms): 31 to 64 s each on one H200.", "the whole cell's rough r²SCAN force constants, by finite differences, in our DFT code (167 atoms): 133 s on one H100.", "the molecule O₂ in each method, in our DFT code (2 atoms): 46 s on one H200."]}